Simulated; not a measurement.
{"series": "The (111) films of Au (fcc), with F on the upper face", "what_changes": "the thickness", "about": "These values are gathered from the members' own records, and the series may have further members that aren't given here. A pair of members is compared in the methods that have both. The methods disagree on it if two put it in opposite orders, each by more than any stated margin, and it's otherwise too close to tell if one is within that margin. Signs are counted likewise. A percentage is null where the mean size is within the margin. Agreement between methods doesn't show that they're right.", "quantities": [{"quantity": "the ballistic conductance per area along [10-1], in 1/(fΩ m²)", "methods_and_checks": ["Plane-wave DFT in VASP, for perfect, free-standing cuts through the crystal, relaxed in r²SCAN, and scaled to each other method's lattice. The cover has one atom in every 2 repeats of the bare film, or 6.8 per nm². It's perfectly ordered, so it changes the bands but scatters nothing. Its atoms lie 2.9 Å apart, in rows that are 5.1 Å apart and run at 60° to [10-1] and 30° to [1-21]. PBEsol+SOC has spin–orbit coupling. Sizes are nominal. The ballistic conductance counts the open channels at 300 K, and isn't a resistivity. It hasn't been checked against measurements."], "members": [{"member": "0.71 nm, of Au6F", "r²SCAN": 0.6, "PBEsol": 0.615, "RPBE": 0.582, "PBEsol+SOC": 0.613}, {"member": "1.19 nm, of Au10F", "r²SCAN": 0.655, "PBEsol": 0.632, "RPBE": 0.64, "PBEsol+SOC": 0.626}], "agreement": {"margin": 0.03, "all methods": {"on_each_member's_sign": {"agree": 2, "disagree": 0}, "on_each_pair's_order": {"agree": 0, "disagree": 0, "too_close_to_tell": 1}}, "PBEsol against r²SCAN": {"on_each_member's_sign": {"agree": 2, "disagree": 0}, "on_each_pair's_order": {"agree": 0, "disagree": 0, "too_close_to_tell": 1}, "mean_difference": -0.004, "mean_absolute_difference_as_percent_of_the_mean_size": 3.0, "mean_absolute_difference_in_changes_between_members_as_percent_of_their_mean_size": 69.1}, "RPBE against r²SCAN": {"on_each_member's_sign": {"agree": 2, "disagree": 0}, "on_each_pair's_order": {"agree": 1, "disagree": 0}, "mean_difference": -0.0165, "mean_absolute_difference_as_percent_of_the_mean_size": 2.6, "mean_absolute_difference_in_changes_between_members_as_percent_of_their_mean_size": 5.5}, "PBEsol+SOC against r²SCAN": {"on_each_member's_sign": {"agree": 2, "disagree": 0}, "on_each_pair's_order": {"agree": 0, "disagree": 0, "too_close_to_tell": 1}, "mean_difference": -0.008, "mean_absolute_difference_as_percent_of_the_mean_size": 3.3, "mean_absolute_difference_in_changes_between_members_as_percent_of_their_mean_size": 76.4}}}, {"quantity": "the ballistic conductance per area along [1-21], in 1/(fΩ m²)", "methods_and_checks": ["Plane-wave DFT in VASP, for perfect, free-standing cuts through the crystal, relaxed in r²SCAN, and scaled to each other method's lattice. The cover has one atom in every 2 repeats of the bare film, or 6.8 per nm². It's perfectly ordered, so it changes the bands but scatters nothing. Its atoms lie 2.9 Å apart, in rows that are 5.1 Å apart and run at 60° to [10-1] and 30° to [1-21]. PBEsol+SOC has spin–orbit coupling. Sizes are nominal. The ballistic conductance counts the open channels at 300 K, and isn't a resistivity. It hasn't been checked against measurements."], "members": [{"member": "0.71 nm, of Au6F", "r²SCAN": 0.724, "PBEsol": 0.741, "RPBE": 0.7, "PBEsol+SOC": 0.742}, {"member": "1.19 nm, of Au10F", "r²SCAN": 0.742, "PBEsol": 0.718, "RPBE": 0.719, "PBEsol+SOC": 0.733}], "agreement": {"margin": 0.03, "all methods": {"on_each_member's_sign": {"agree": 2, "disagree": 0}, "on_each_pair's_order": {"agree": 0, "disagree": 0, "too_close_to_tell": 1}}, "PBEsol against r²SCAN": {"on_each_member's_sign": {"agree": 2, "disagree": 0}, "on_each_pair's_order": {"agree": 0, "disagree": 0, "too_close_to_tell": 1}, "mean_difference": -0.0035, "mean_absolute_difference_as_percent_of_the_mean_size": 2.8, "mean_absolute_difference_in_changes_between_members_as_percent_of_their_mean_size": null}, "RPBE against r²SCAN": {"on_each_member's_sign": {"agree": 2, "disagree": 0}, "on_each_pair's_order": {"agree": 0, "disagree": 0, "too_close_to_tell": 1}, "mean_difference": -0.0235, "mean_absolute_difference_as_percent_of_the_mean_size": 3.2, "mean_absolute_difference_in_changes_between_members_as_percent_of_their_mean_size": null}, "PBEsol+SOC against r²SCAN": {"on_each_member's_sign": {"agree": 2, "disagree": 0}, "on_each_pair's_order": {"agree": 0, "disagree": 0, "too_close_to_tell": 1}, "mean_difference": 0.0045, "mean_absolute_difference_as_percent_of_the_mean_size": 1.8, "mean_absolute_difference_in_changes_between_members_as_percent_of_their_mean_size": null}}}, {"quantity": "the adsorption energy over half a molecule, in eV", "methods_and_checks": ["Plane-wave DFT in VASP, for perfect, free-standing cuts through the crystal, relaxed in r²SCAN, and scaled to each other method's lattice. The cover has one atom in every 2 repeats of the bare film, or 6.8 per nm². It's perfectly ordered, so it changes the bands but scatters nothing. Its atoms lie 2.9 Å apart, in rows that are 5.1 Å apart and run at 60° to [10-1] and 30° to [1-21]. PBEsol+SOC has spin–orbit coupling. Sizes are nominal. The ballistic conductance counts the open channels at 300 K, and isn't a resistivity. It hasn't been checked against measurements."], "members": [{"member": "0.71 nm, of Au6F", "r²SCAN": -1.79, "PBEsol": -1.61, "RPBE": -1.41}, {"member": "1.19 nm, of Au10F", "r²SCAN": -1.8, "PBEsol": -1.62, "RPBE": -1.42}], "agreement": {"margin": 0.03, "all methods": {"on_each_member's_sign": {"agree": 2, "disagree": 0}, "on_each_pair's_order": {"agree": 0, "disagree": 0, "too_close_to_tell": 1}}, "PBEsol against r²SCAN": {"on_each_member's_sign": {"agree": 2, "disagree": 0}, "on_each_pair's_order": {"agree": 0, "disagree": 0, "too_close_to_tell": 1}, "mean_difference": 0.18, "mean_absolute_difference_as_percent_of_the_mean_size": 10.0, "mean_absolute_difference_in_changes_between_members_as_percent_of_their_mean_size": null}, "RPBE against r²SCAN": {"on_each_member's_sign": {"agree": 2, "disagree": 0}, "on_each_pair's_order": {"agree": 0, "disagree": 0, "too_close_to_tell": 1}, "mean_difference": 0.38, "mean_absolute_difference_as_percent_of_the_mean_size": 21.2, "mean_absolute_difference_in_changes_between_members_as_percent_of_their_mean_size": null}}}]}